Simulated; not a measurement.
{"series": "Local modes of B_C–B_Si in 3C-SiC, by charge", "what_changes": "the charge", "about": "These values are gathered from the members' own records, and the series may have further members that aren't given here. A pair of members is compared in the methods that have both. The methods disagree on it if two put it in opposite orders, each by more than any stated margin, and it's otherwise too close to tell if one is within that margin. Signs are counted likewise. A percentage is null where the mean size is within the margin. Agreement between methods doesn't show that they're right.", "quantities": [{"quantity": "the harmonic wavenumber of the highest local vibrational mode of the defect's light atoms and their neighbours, in cm⁻¹", "methods_and_checks": ["Plane-wave PAW DFT in VASP, by finite displacements, in cells of 64 to 224 sites. Each method relaxes the defect itself, on one fixed lattice. A mode counts as local only outside the host's phonon bands, so a defect with none may still vibrate faster than one whose mode lies in a gap between them. Another method's value is for the mode that is highest in r²SCAN, though it may not be that method's own highest. It's r²SCAN's value times their ratio, which may be from a smaller cell or fewer k-points. A small v is a vacancy. For modes of heavier atoms, r²SCAN passed a check against 45 measured lines in semiconductors, with none in an oxide. It found no mode for one. Its harmonic values of the rest were 2.0% off on average and 9% at worst, and its changes between defects in one host were 8% off, with the right sign in 269 of the 270 that were over 3%. HSE06 was about 2% off, and PBEsol and RPBE 3 to 4% too low."], "members": [{"member": "-1", "note": "In r²SCAN it lies in the gap between the host's phonon bands, from 644 to 743 cm⁻¹. It's mostly a motion of the atoms about the light ones.", "r²SCAN": 723.0, "HSE06": 734.0, "PBEsol": 715.0, "RPBE": 719.0}, {"member": "0", "note": "In r²SCAN it lies in the gap between the host's phonon bands, from 644 to 743 cm⁻¹. It's mostly a motion of the atoms about the light ones.", "r²SCAN": 671.0, "HSE06": 674.0, "PBEsol": 660.0, "RPBE": 665.0}, {"member": "+1", "note": "In r²SCAN it lies in the gap between the host's phonon bands, from 644 to 743 cm⁻¹. The light atom with the largest share is B (20%), which is nearest to Si at 1.92 Å and Si at 1.95 Å. A small gap between its levels may soften it. It's sensitive to the cell's size.", "r²SCAN": 682.0, "PBEsol": 676.0, "RPBE": 682.0}], "agreement": {"margin": 10.0, "all methods": {"on_each_member's_sign": {"agree": 3, "disagree": 0}, "on_each_pair's_order": {"agree": 3, "disagree": 0}}, "PBEsol against r²SCAN": {"on_each_member's_sign": {"agree": 3, "disagree": 0}, "on_each_pair's_order": {"agree": 3, "disagree": 0}, "mean_difference": -8.33, "mean_absolute_difference_as_percent_of_the_mean_size": 1.2, "mean_absolute_difference_in_changes_between_members_as_percent_of_their_mean_size": 9.6}, "RPBE against r²SCAN": {"on_each_member's_sign": {"agree": 3, "disagree": 0}, "on_each_pair's_order": {"agree": 3, "disagree": 0}, "mean_difference": -3.33, "mean_absolute_difference_as_percent_of_the_mean_size": 0.5, "mean_absolute_difference_in_changes_between_members_as_percent_of_their_mean_size": 11.5}, "HSE06 against r²SCAN": {"on_each_member's_sign": {"agree": 2, "disagree": 0}, "on_each_pair's_order": {"agree": 1, "disagree": 0}, "mean_difference": 7.0, "mean_absolute_difference_as_percent_of_the_mean_size": 1.0, "mean_absolute_difference_in_changes_between_members_as_percent_of_their_mean_size": 15.4}}}]}